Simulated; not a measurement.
{"formula": "RaScF5", "space_group": "Cmcm", "property": "Bader charges", "method": {"name": "r²SCAN, with Bader's analysis of the density", "program": "our DFT code", "known_error": "In our tests on over 100 crystals, our DFT code's and VASP's mean charges of an element differed by 0.01 e in the median, and by about 0.3 e at most, in perchlorates, where our DFT code's match a calculation with all the electrons."}, "notes": ["Sites are numbered by element in the order of the structure's list, and are given only where an element's atoms differ by 0.05 e or more.", "A Bader charge is not an oxidation state: in a salt it's usually smaller, and in an alloy it also counts how the atoms share the space.", "Our own script averages the atoms' charges, and gives any maximum of the density on a bond between two like atoms of a non-metal or metalloid to those atoms.", "The values leave out spin–orbit coupling.", "The remaining notes are on the crystal's structure and ground state.", "Nearly all the compounds of Ra from which the hull is built are copies of like elements' compounds, so a missing competing phase is likelier than usual.", "The gap of a halide in r²SCAN is typically 25 to 35% too narrow, by our tests."], "structure": {"cell": {"a": 4.907, "b": 14.764, "c": 5.527}, "sites": [["Ra", "4c", 0, 0.1557, 0.25], ["Sc", "4c", 0, 0.4272, 0.25], ["F", "4c", 0, 0.8669, 0.25], ["F", "8e", 0.2621, 0, 0], ["F", "8f", 0, 0.328, 0.0055]], "relaxed_in": "r²SCAN", "starting_structure": "a guess, made by putting other elements into another crystal's structure, with its cell estimated from like compounds, by learned potentials and a fit to DFT's volumes"}, "values": {"mean_charges_e": {"Ra": 1.79, "Sc": 2.25, "F": -0.81}, "charges_of_unlike_sites_e": {"F1": -0.85, "F2": -0.79, "F3": -0.81}, "mean_basin_volumes_Å3": {"Ra": 25.6, "Sc": 8.2, "F": 13.3}}, "ground_state": {"method": "r²SCAN", "program": "our DFT code", "energy_above_hull_meV_per_atom": 7, "magnetic_order": "none"}, "notes_on_the_results": {"notes": ["The remaining notes are on the crystal's structure and ground state.", "The crystal's relaxation began in space group C2/c with 14 atoms in the primitive cell, and ended within 0.03 Å of the higher symmetry of space group Cmcm."]}, "run_times": {"this_property": ["Our DFT code, r²SCAN single point with Bader charges (14 atoms, 192 k-points): 70 s on 4 vCPUs (Intel Xeon)."]}}